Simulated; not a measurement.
{"reaction": "MoH2Cp2 + Si(NH2)4 → MoH2(NH2)Cp + Si(NH2)3(cyclo[CHCHCHCHCH])", "site": "Si(NH2)4 stands for an amino group. The surface is silicon nitride.", "what": "Exchange. It breaks Mo–C and Si–N, and makes Mo–N and Si–C.", "abbreviations": {"Cp": "cyclopentadienyl, C5H5"}, "about": "In area-selective deposition, unwanted growth often starts at a few sites or flaws of the surface that should stay bare. This is one first reaction at such a site, of a precursor, a fragment of one, an inhibitor, a co-reactant or a by-product. The second reactant is a small molecule that stands for one site of a surface, and its other groups only cap the bonds that would go on into the solid. It's free in the gas, so it lacks the solid's stiffness, crowding and neighbouring sites, and a cap that bends round and binds can set a value or a trend. Each molecule is taken as a monomer, though some dimerise, as many of Al's do. The entropies and rates are those of two free molecules, so they don't give a chance of sticking to a surface. The reaction was listed by rule, so the same pair may react faster in another way, and its molecules may never have been made. A complex may be held by a cap, and needn't be the lowest. Formulas show which atoms were joined at the start, and no multiple bonds.", "method": {"program": "PySCF 2.15.1, in Gaussian basis sets with density fitting. Elements beyond Kr have scalar-relativistic core potentials, and lighter ones no relativity.", "search": "The learned potential OrbMol-v2 searched each molecule's shapes, conformers and spins. It sought the path from random guesses with the bonds half made, and by drawing the free molecules together, and followed each saddle down on both sides. Isomers of one complex are taken to interconvert freely.", "structures": "The lowest few forms of each molecule and the lowest path's saddles were relaxed in ωB97X-D3(BJ), in def2-TZVP with def2-SVP on C and H. So were that path's intermediates, and the reactants' complex and the deepest one where the potential binds them by over 34 kJ/mol, in one whole spin. That functional also gave the harmonic vibrations (by finite differences), the dipoles, the Mayer bond orders and the Hirshfeld charges, whose free atoms are spherical, spin-restricted Hartree–Fock ones.", "energies": "Single points on those structures in def2-TZVPD, with no counterpoise correction. ωB97M-V is the main method, and each molecule has the spin that is lowest in it. Open shells are unrestricted, and so is a singlet saddle, pair's complex or molecule with a partly filled d shell, where ωB97X-D3(BJ) finds that lower. Those states were tested for stability only in that functional, from which the others start. The d⁰ molecules of Cr, Ru and Os were tested too, unless a doubt says otherwise, but are taken as open shells only where all four functionals prefer that by 8 kJ/mol or more, since exact exchange favours it. Other singlet molecules are restricted and untested. r²SCAN has no exact exchange, and usually puts barriers too low. Spin–orbit coupling is left out, but for the levels of free O, OH and halogen atoms, which are from separate first-order PBE0 runs in our DFT code.", "thermal_terms": "Ideal gases at 1 bar, of rigid rotors with unscaled harmonic vibrations, each in one conformer. The entropy of modes under about 100 cm⁻¹ is damped by Grimme's formula. All the methods share these terms.", "rates": "Transition-state theory from the free reactants over each saddle, with Eckart's tunnelling. That is in series with their meeting, as hard spheres 5 Å across, and with the products' parting, by detailed balance with such a meeting (or for a single product, with its falling apart at kT/h). They're forward rates, in the limit of high pressure, with any complex in a steady state. An error of 10 kJ/mol changes one eightfold at 300 °C. The shared entropies' error can be tenfold too, and isn't in the spread."}, "known_errors": ["Against measurements on small molecules, ωB97M-V missed three of our five marks. Its reaction enthalpies are off by 7 kJ/mol on average (8%) in 27 cases with no transition metal, which passed, and by 20 (24%) in 14 with one, which missed. Its 16 rates of abstraction are off threefold on average, which passed. Its 12 other rates are off twentyfold, and their changes between like cases by 106%, which missed. The worst are its only two of transition metals: Ti(NMe2)4 with NH3 is ten million times too slow, for no known reason, and Fe(CO)4 with H2, which changes spin, 20,000 times too fast. Its 20 activation energies are off by 7 kJ/mol (42%), which missed. In that order CCSD(T), which lacks that Ti case, is off by 6%, 16%, elevenfold, eightfold and 21%. Four more cases have no calculated rate. Nearly all the rates are of silanes and germanes, and none is of Mo, W, Ru, Rh or Ir, nor of an exchange between centres, a silylation, an addition to an oxo or a transfer of O.", "In 47 random cases with a rate, most of them small, a separate search from other random starts gave one over ten times higher in 1 (2%), by 300,000 times, and over ten times lower in 2.", "DFT refines only the potential's lowest saddle for a stage, unless that fails. ", "No site's model was checked against a measurement on a surface. So a small difference between two sites may be chance."], "molecules": {"MoH2Cp2": {"spin": "singlet", "reacting_bonds": ["Mo–C 2.22 Å, order 0.54; summed over that group's 5 donor atoms, 2.41"], "charges_e": ["Mo +0.35"], "dipole_D": 1.38, "symmetry_number": 2}, "Si(NH2)4": {"spin": "singlet", "reacting_bonds": ["Si–N 1.72 Å, order 1.18"], "charges_e": ["Si +0.46"], "dipole_D": 0.01, "symmetry_number": 4}, "MoH2(NH2)Cp": {"spin": "singlet", "other_spins_over_it_kJ_mol": {"triplet": {"ωB97M-V": 14.2, "PW6B95-D3(BJ)": 26.6, "PBE0-D3(BJ)": 18.0, "r²SCAN-D4": 17.0}}, "reacting_bonds": ["Mo–N 1.93 Å, order 1.05"], "charges_e": ["Mo +0.45"], "dipole_D": 1.9, "symmetry_number": 1}, "Si(NH2)3(cyclo[CHCHCHCHCH])": {"spin": "singlet", "reacting_bonds": ["Si–C 1.91 Å, order 0.92"], "charges_e": ["Si +0.45"], "dipole_D": 1.3, "symmetry_number": 1}}, "reaction_enthalpy_at_298_K_kJ_mol": {"ωB97M-V": 263.4, "PW6B95-D3(BJ)": 270.5, "PBE0-D3(BJ)": 261.5, "r²SCAN-D4": 250.8, "range": "19.7 kJ/mol, 8% of their mean size", "signs": "agree"}, "of_which_zero_point_kJ_mol": -14.1, "reaction_entropy_at_298_K_J_mol_K": 71.2, "ωB97M-V_reaction_free_energy_at_1_bar_kJ_mol": {"100 °C": 237.1, "200 °C": 230.3, "300 °C": 223.3, "400 °C": 216.4}, "paths": [{"whole_spin": "singlet", "tries": 248, "path": "The lowest found. A lower one may exist.", "stages": [{"saddle_between": "the reactants' complex and the products' complex, by descents in DFT", "imaginary_mode_cm-1": "92i", "enthalpy_over_the_free_reactants_at_298_K_kJ_mol": {"ωB97M-V": 243.9, "PW6B95-D3(BJ)": 241.8, "PBE0-D3(BJ)": 234.7, "r²SCAN-D4": 233.7, "range": "10.2 kJ/mol, 4% of their mean size", "signs": "agree"}, "of_which_zero_point_kJ_mol": 7.7, "entropy_at_298_K_J_mol_K": -184.0, "parting": ["Mo–C 2.71 Å, order 0.20", "Si–N 1.91 Å, order 0.82"], "forming": ["Mo–N 2.20 Å, order 0.52", "Si–C 2.08 Å, order 0.74"], "other_bonds_between_the_two": ["Mo–N 2.21 Å, order 0.55"], "charge_on_the_first_reactants_atoms_e": -0.04, "structure_Å": "Mo 0.00 0.00 0.00; C -0.33 0.27 -2.15; H -0.21 1.23 -2.66; C -1.55 -0.24 -1.57; H -2.51 0.27 -1.53; C -1.29 -1.57 -1.10; H -2.01 -2.22 -0.62; C 0.06 -1.87 -1.35; H 0.56 -2.80 -1.10; C 0.67 -0.74 -1.98; H 1.71 -0.69 -2.30; C -0.72 2.57 0.44; H -1.02 1.76 -0.26; C -1.94 2.95 1.19; H -2.51 2.26 1.81; C -2.21 4.27 0.99; H -3.02 4.84 1.44; C -1.22 4.81 0.06; H -1.18 5.85 -0.28; C -0.38 3.81 -0.32; H 0.45 3.91 -1.02; H -1.20 -0.66 0.97; H 0.99 -1.23 0.56; N 1.64 1.48 0.02; H 2.57 1.09 0.10; H 1.63 2.06 -0.81; Si 0.98 2.29 1.61; N 2.65 2.59 2.08; H 2.90 3.10 2.91; H 3.45 2.37 1.52; N 0.38 3.36 2.85; H 1.01 4.01 3.29; H -0.55 3.76 2.79; N 0.45 0.63 2.07; H 1.19 0.05 2.47; H -0.33 0.60 2.71"}], "lowest_complexes_found": [{"what": "the products' complex", "enthalpy_over_the_free_reactants_at_298_K_kJ_mol": {"ωB97M-V": 174.5, "PW6B95-D3(BJ)": 181.4, "PBE0-D3(BJ)": 172.7, "r²SCAN-D4": 165.0, "range": "16.4 kJ/mol, 9% of their mean size", "signs": "agree"}, "entropy_at_298_K_J_mol_K": -153.7, "parting": ["Mo–C 3.95 Å, order 0.00", "Si–N 3.70 Å, order 0.00"], "forming": ["Mo–N 1.97 Å, order 1.06", "Si–C 1.89 Å, order 0.94"], "other_bonds_between_the_two": ["Mo–N 2.33 Å, order 0.33"], "charge_on_the_first_reactants_atoms_e": -0.08}]}], "rates": {"°C": [100, 200, 300, 400], "log10_rate_constant_cm3_per_molecule_and_s": {"ωB97M-V": [-50.3, -43.0, -38.2, -34.9], "PW6B95-D3(BJ)": [-50.0, -42.8, -38.0, -34.7], "PBE0-D3(BJ)": [-49.0, -42.0, -37.4, -34.2], "r²SCAN-D4": [-48.8, -41.9, -37.3, -34.1], "range": [1.5, 1.1, 0.9, 0.8]}, "ωB97M-V_log10_chance_per_collision": [-40.7, -33.5, -28.8, -25.4], "ωB97M-V_limited_at_300_°C_by": "a saddle", "ωB97M-V_tunnelling_factor_at_the_highest_saddle": [1.0, 1.0, 1.0, 1.0]}, "doubts": ["Some of these results are doubtful; see the notes after them."], "notes_on_the_results": {"doubts": ["The highest saddle is also held by another of the model's groups (Mo–N 2.21 Å, order 0.55). Unless that is a neighbouring group of the site itself, a surface may not offer it, so the saddle may lie too low.", "DFT didn't confirm the potential's lowest saddle for a stage of the singlet path, so the one given is from its next, which was up to 39 kJ/mol higher."]}, "run_times": ["search over shapes, conformers and spins, with the learned potential OrbMol-v2, 4 runs (13 to 23 atoms): 44 to 149 s each on 4 vCPUs (AMD EPYC, Intel Xeon).", "ωB97X-D3(BJ) relaxations and vibrations, and single points in four functionals, in PySCF, 4 runs (13 to 23 atoms): 249 to 2,501 s each on 8 vCPUs (AMD EPYC, Intel Xeon).", "search for a reaction's path, with the learned potential OrbMol-v2, 2 runs (36 atoms): 3,131 to 3,199 s each on 16 vCPUs (AMD EPYC).", "ωB97X-D3(BJ) saddle search and vibrations, and single points in four functionals, in PySCF (36 atoms): 20,555 s on 32 vCPUs (AMD EPYC).", "ωB97X-D3(BJ) relaxation of a complex, its vibrations, and single points in four functionals, in PySCF (36 atoms): 4,563 s on 32 vCPUs (AMD EPYC)."]}